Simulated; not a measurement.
{"formula": "Sc6IrAg5", "space_group": "Immm", "property": "Bader charges", "method": {"name": "r²SCAN, with Bader's analysis of the density", "program": "our DFT code", "known_error": "In our tests on over 100 crystals, our DFT code's and VASP's mean charges of an element differed by 0.01 e in the median, and by about 0.3 e at most, in perchlorates, where our DFT code's match a calculation with all the electrons."}, "notes": ["Sites are numbered by element in the order of the structure's list, and are given only where an element's atoms differ by 0.05 e or more.", "A Bader charge is not an oxidation state: in a salt it's usually smaller, and in an alloy it also counts how the atoms share the space.", "Our own script averages the atoms' charges, and gives any maximum of the density on a bond between two like atoms of a non-metal or metalloid to those atoms.", "Electrons between the atoms, as in an electride, count as an atom's unless the density has a maximum there.", "The values leave out spin–orbit coupling."], "values": {"mean_charges_e": {"Sc": 1.56, "Ir": -2.5, "Ag": -1.37}, "charges_of_unlike_sites_e": {"Ag1": -1.33, "Ag2": -1.35, "Ag3": -1.42}, "mean_basin_volumes_Å3": {"Sc": 11.6, "Ir": 30.7, "Ag": 26.3}}, "structure": {"cell": {"a": 4.771, "b": 6.783, "c": 14.32}, "sites": [["Sc", "4g", 0, 0.2328, 0], ["Sc", "8l", 0, 0.2597, 0.3415], ["Ir", "2b", 0, 0.5, 0.5], ["Ag", "2c", 0.5, 0.5, 0], ["Ag", "4i", 0, 0, 0.1767], ["Ag", "4j", 0.5, 0, 0.334]], "relaxed_in": "r²SCAN", "starting_structure": "a guess, made by putting other elements into another crystal's structure, and relaxing or resizing it with learned potentials"}, "ground_state": {"method": "r²SCAN", "program": "our DFT code", "energy_above_hull_meV_per_atom": 6, "magnetic_order": "none"}, "run_times": {"this_property": ["Our DFT code, r²SCAN single point with Bader charges (12 atoms, 432 k-points): 19 s on 16 vCPUs (Intel Xeon)."]}}